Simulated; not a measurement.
{"material": "P2₁/c La₂Si₂O₇(011) on R-3c LaAlO₃(10-14)", "family": "junctions of semiconductors and insulators", "design": {"substrate": "LaAlO3", "film": "La2Si2O7", "fit": 1}, "method": "One abrupt interface between two stoichiometric slabs in vacuum, at 0 K, with the film strained to the substrate. Indices are on the axes of each space group's standard setting. Each crystal was relaxed beforehand in r²SCAN+rVV10 in VASP. The learned potential PET-MAD ranked its faces and endings, and with D3 chose the arrangement, and but for magnetic metals and some other magnets set the film's thinning and inner displacements and each slab's far face, which DFT holds as they are. r²SCAN+rVV10 in our DFT code (PAW, 480 eV, dipole correction) relaxed up to 6 Å on each side of the interface, and the same atoms of each slab alone, for up to three pairs of endings. The values are those of the pair with the highest work of separation less the cost of its two cuts, which is the potential's less what the bare slabs gain in DFT. Band edges are those of the unstrained bulk crystals in HSE06, plus any spin–orbit shift from r²SCAN in VASP, lined up by the atoms' potentials in each slab's middle, and followed to the interface along any field there.", "check_against_measurements": {"summary": "The valence offsets were compared with published measurements on 103 pairs, whatever face was measured, and the conduction offsets on 40, many of them derived from measured gaps. They were 0.91 and 0.93 eV off (root mean square). Half of the valence offsets were within 0.38 eV, but 19 missed by over 1 eV, and the worst by 3.9 eV. Sorted afterwards, those with a face that is said to be made neutral by a partly filled plane, or with a warning of a field, did no better than predicting no change, and those with a gap of over 6 eV were about 1.2 eV off. The work and the dipole are unchecked. About a fifth of the library was added after this comparison: most of its magnets, ordered alloys and semimetals, every crystal of over 24 atoms, and those with Pr, Nd or a noble gas.", "properties": {"valence offset": {"bar": "missed, with a mean error in a change of 0.92 eV, against a bar of 0.35 and 1.76 for predicting no change", "least_change_taken_as_resolved": "0.95 eV"}, "conduction offset": {"bar": "missed, with a mean error in a change of 0.70 eV, against a bar of 0.35 and 1.42 for predicting no change", "least_change_taken_as_resolved": "0.95 eV"}}}, "warnings": ["Only those faces of La₂Si₂O₇ that have small cells were tried, so it may have one of lower energy.", "Nothing tests how far the two crystals would react in time, or whether this interface could be grown. Other faces, endings or oxygen contents can give very different values."], "caution": "Some of these results are doubtful; see the notes after them.", "substrate": {"formula": "LaAlO3", "space_group": "R-3c", "lattice_lengths_A": [5.35, 5.35, 13.066], "face": "(10-14)", "cells_in_the_ending": 1, "outer_planes_before_relaxing": "O₂, La₂Al₂O₂ at 1.3 Å, O₄ at 2.6 Å (the cut goes through a plane of O₄, and leaves it partly filled, with O₂)", "on_the_relaxed_bare_face": "each element's outermost atom lies at a depth of 0.0 Å for O, 0.9 Å for La and 1.1 Å for Al", "hse06_gap_eV": 5.24, "r2scan_rvv10_gap_without_spin_orbit_coupling_eV": 4.34, "spin_orbit_coupling_included": true, "bare_ionisation_energy_eV": 7.55, "bare_electron_affinity_eV": 2.3}, "film": {"formula": "La2Si2O7", "space_group": "P2_1/c", "lattice_lengths_A": [5.424, 8.746, 14.177], "face": "(011)", "cells_in_the_ending": 1, "outer_planes_before_relaxing": "La, La at 0.4 Å, O₂ at 0.9 Å, O₃ at 1.4 Å (the cut goes through a plane of La₂O, and leaves it partly filled, with La)", "on_the_relaxed_bare_face": "each element's outermost atom lies at a depth of 0.0 Å for La, 0.0 Å for O and 0.9 Å for Si", "note": "The lattice lengths are the unstrained crystal's, and the bare levels the strained film's.", "hse06_gap_eV": 6.95, "r2scan_rvv10_gap_without_spin_orbit_coupling_eV": 5.57, "spin_orbit_coupling_included": true, "bare_ionisation_energy_eV": 5.28, "bare_electron_affinity_eV": -1.67}, "fit": "1 cell of La₂Si₂O₇(011) on 2 of LaAlO₃(10-14), with [100] along [1-210], in 80.9 Å² and 272 atoms; the film is strained by −1.4% and −4.2% in the plane and +2.6% along its normal", "values": {"valence_offset_eV": 0.5, "conduction_offset_eV": 2.2, "work_of_separation_J_per_m2": 0.92, "shortest_distance_across_A": 2.31, "interface_dipole_eV": -1.77, "alignment": "staggered (type II), with the lower conduction edge in LaAlO₃ and the higher valence edge in La₂Si₂O₇"}, "standard_errors": {"work_of_separation_J_per_m2": 0.07, "valence_offset_eV": 0.11, "conduction_offset_eV": 0.11, "interface_dipole_eV": 0.15, "shortest_distance_across_A": 0.03}, "definitions": {"valence_offset_eV": "The film's valence edge less the substrate's.", "conduction_offset_eV": "The film's conduction edge less the substrate's.", "work_of_separation_J_per_m2": "The energy to part the interface into two relaxed slabs, with the film still strained.", "shortest_distance_across_A": "The shortest distance between an atom of the substrate and one of the film.", "interface_dipole_eV": "How far joining raises the film's levels against the substrate's, from where a common vacuum level puts them.", "standard_errors": "Rough allowances for tied endings, a field in a slab, charge in r²SCAN's bands or a semimetal's gap on the k-mesh. They aren't statistical, and leave out the method's own error."}, "search": ["the learned potential PET-MAD, with D3's dispersion, relaxed 64 placings of 3 pairs of endings, and has a work of separation of 1.07 J/m² for this one", "LaAlO₃ ends, before relaxing and in one cell of its face, in O₂, La₂Al₂O₂ at 1.3 Å, O₄ at 2.6 Å (the cut goes through a plane of O₄, and leaves it partly filled, with O₂)", "La₂Si₂O₇ ends, before relaxing and in one cell of its face, in La, La at 0.4 Å, O₂ at 0.9 Å, O₃ at 1.4 Å (the cut goes through a plane of La₂O, and leaves it partly filled, with La)"], "other_endings": ["in the same DFT with LaAlO₃ ending in O₂, La₂Al₂O₂ at 1.4 Å, O₄ at 2.7 Å (the cut goes through a plane of O₄, and leaves it partly filled, with O₂), which ranks 0.01 J/m² behind: valence offset +0.71 eV, conduction offset +2.41 eV, dipole −1.47 eV and work of separation 1.07 J/m², with a bare ionisation energy of 7.46 eV for LaAlO₃ and La–O nearest across (its joined cell's furthest atom, of O, moved 1.44 Å; less sure, for states deep in a bare slab's gap and a rearranged joined cell)", "in the same DFT with LaAlO₃ ending in O₂, La₂Al₂O₂ at 1.4 Å, O₄ at 2.7 Å (the cut goes through a plane of O₄, and leaves it partly filled, with O₂), which ranks 0.22 J/m² behind: valence offset +0.99 eV, conduction offset +2.69 eV, dipole −1.40 eV and work of separation 0.81 J/m², with a bare ionisation energy of 7.66 eV for LaAlO₃ and La–O nearest across (its joined cell's furthest atom, of La, moved 1.02 Å; less sure, for states deep in a bare slab's gap)", "another pair of endings ties with the first, in this ranking or in the potential's alone, so its values could have come first"], "bonding": "shortest distance across 2.31 Å (La–O, the film's atom first); contacts within 1.17 times their covalent radii and 0.7 Å of both atoms' shortest: La–O 6.2 per nm² at 2.31–3.07 Å, O–La 4.9 per nm² at 2.54–2.79 Å", "structure": {"cell_A": [[5.35, 0.0, 0.0], [0.0, 15.117, 0.0], [0.0, 0.0, 56.0]], "symbols": "O O La La Al Al O O O O O O La La Al Al O O O O O O La La Al Al O O O O O O La La Al Al O O O O O O La La Al Al O O O O O O La La Al Al O O O O O O La La Al Al O O O O O O La La Al Al O O O O O O La La Al Al O O O O O O La La Al Al O O O O O O La La Al Al O O O O O O La La Al Al O O O O O O La La Al Al O O O O O O La La Al Al O O O O La La O O O O O La O Si O O Si O Si Si O O O La O O O O La O O O Si Si O Si O O Si O La O O O O O La La La La O O O O O La O Si O O Si O Si Si O O O La O O O O La O O O Si Si O Si O O Si O La O O O O O La La La La O O O O O La O Si O O Si O Si Si O O O La O O O O La O O O Si Si O Si O O Si O La O O O O O La La", "substrate_atoms": 140, "positions_from_the_learned_potential_A": [[1.68, 3.75, 7.34], [3.67, 15.09, 7.34], [2.67, 1.84, 8.29], [2.68, 5.62, 8.29], [5.14, 7.52, 8.43], [0.21, 3.74, 8.43], [0.04, 1.84, 8.31], [5.31, 5.63, 8.31], [3.91, 3.7, 9.44], [1.44, 7.48, 9.45], [4.16, 0.0, 9.94], [1.19, 3.78, 9.94], [5.34, 5.63, 11.04], [0.01, 1.85, 11.04], [2.68, 3.74, 11.02], [2.67, 7.52, 11.02], [2.75, 5.63, 11.02], [2.6, 1.85, 11.02], [1.22, 7.45, 12.24], [4.13, 3.67, 12.24], [1.47, 3.82, 12.51], [3.88, 0.04, 12.51], [2.67, 1.86, 13.7], [2.67, 5.64, 13.7], [5.35, 7.53, 13.7], [5.35, 3.75, 13.7], [0.15, 1.86, 13.7], [5.2, 5.64, 13.7], [3.94, 3.65, 14.96], [1.41, 7.43, 14.96], [4.09, 0.08, 15.11], [1.26, 3.86, 15.11], [5.35, 5.65, 16.37], [5.35, 1.87, 16.37], [2.67, 3.76, 16.37], [2.67, 7.54, 16.37], [2.83, 5.65, 16.37], [2.52, 1.87, 16.37], [1.26, 7.43, 17.63], [4.09, 3.65, 17.63], [1.41, 3.87, 17.78], [3.94, 0.09, 17.78], [2.67, 1.88, 19.04], [2.67, 5.65, 19.04], [5.35, 7.54, 19.04], [5.35, 3.76, 19.04], [0.15, 1.88, 19.04], [5.2, 5.65, 19.04], [3.87, 3.69, 20.22], [1.45, 7.47, 20.26], [4.13, 0.07, 20.54], [1.22, 3.83, 20.52], [5.35, 5.67, 21.66], [0.02, 1.89, 21.65], [2.69, 3.76, 21.72], [2.67, 7.56, 21.75], [2.75, 5.66, 21.75], [2.61, 1.87, 21.74], [1.18, 7.51, 22.83], [4.21, 3.72, 22.73], [1.5, 3.8, 23.35], [3.82, 15.08, 23.47], [2.65, 1.94, 24.58], [2.64, 5.65, 24.55], [0.14, 15.06, 24.26], [5.16, 3.83, 24.22], [5.34, 1.93, 24.46], [5.31, 5.67, 24.31], [3.77, 3.83, 25.34], [1.38, 7.45, 25.59], [1.68, 11.31, 7.34], [3.67, 7.53, 7.34], [2.67, 9.4, 8.29], [2.68, 13.18, 8.29], [5.14, 15.08, 8.43], [0.21, 11.3, 8.43], [0.04, 9.4, 8.31], [5.31, 13.18, 8.31], [3.91, 11.26, 9.44], [1.44, 15.04, 9.45], [4.16, 7.56, 9.94], [1.19, 11.34, 9.94], [5.34, 13.19, 11.04], [0.01, 9.41, 11.04], [2.68, 11.3, 11.02], [2.67, 15.08, 11.02], [2.75, 13.19, 11.02], [2.6, 9.41, 11.02], [1.22, 15.01, 12.24], [4.13, 11.23, 12.24], [1.47, 11.38, 12.51], [3.88, 7.6, 12.51], [2.67, 9.42, 13.7], [2.67, 13.2, 13.7], [5.35, 15.09, 13.7], [5.35, 11.31, 13.7], [0.15, 9.42, 13.7], [5.2, 13.2, 13.7], [3.94, 11.21, 14.96], [1.41, 14.98, 14.96], [4.09, 7.64, 15.11], [1.26, 11.42, 15.11], [5.35, 13.21, 16.37], [5.35, 9.43, 16.37], [2.67, 11.32, 16.37], [2.67, 15.1, 16.37], [2.83, 13.21, 16.37], [2.52, 9.43, 16.37], [1.26, 14.99, 17.63], [4.09, 11.21, 17.63], [1.41, 11.43, 17.78], [3.94, 7.65, 17.78], [2.67, 9.43, 19.04], [2.67, 13.21, 19.04], [5.35, 15.1, 19.04], [5.35, 11.32, 19.04], [0.15, 9.43, 19.04], [5.2, 13.21, 19.04], [3.86, 11.25, 20.2], [1.46, 15.04, 20.24], [4.13, 7.6, 20.53], [1.21, 11.39, 20.53], [5.34, 13.24, 21.63], [0.02, 9.43, 21.65], [2.7, 11.34, 21.75], [2.65, 15.09, 21.75], [2.75, 13.23, 21.67], [2.61, 9.44, 21.73], [1.14, 15.08, 22.81], [4.27, 11.33, 22.68], [1.6, 11.4, 23.38], [3.81, 7.59, 23.42], [2.61, 9.41, 24.68], [2.65, 13.29, 24.82], [0.13, 7.55, 24.26], [5.25, 11.33, 24.12], [0.09, 9.46, 24.31], [0.04, 13.18, 24.49], [3.86, 11.3, 25.3], [1.4, 0.08, 25.53], [2.92, 3.9, 48.66], [3.1, 13.48, 48.5], [1.38, 5.55, 48.43], [4.09, 5.82, 48.15], [0.04, 13.02, 48.22], [2.71, 11.62, 47.62], [4.71, 2.8, 47.92], [2.75, 7.77, 47.31], [1.67, 14.74, 47.13], [0.17, 5.8, 47.38], [1.85, 2.81, 46.99], [4.29, 14.91, 47.04], [0.26, 13.98, 46.94], [4.08, 9.59, 46.58], [0.28, 3.06, 46.61], [2.84, 10.62, 46.38], [0.46, 7.22, 46.68], [1.58, 9.62, 46.28], [0.13, 4.65, 46.23], [2.93, 1.06, 45.61], [0.24, 13.35, 45.4], [5.19, 2.19, 45.33], [3.2, 7.38, 45.17], [2.95, 11.49, 45.01], [0.13, 8.6, 44.71], [2.71, 5.07, 44.12], [1.49, 0.12, 43.96], [2.58, 2.48, 43.7], [0.27, 14.17, 43.99], [2.89, 6.65, 43.77], [4.26, 15.04, 43.72], [2.89, 10.91, 43.52], [4.12, 9.88, 43.19], [1.54, 7.2, 43.05], [2.74, 3.91, 43.02], [1.52, 10.12, 43.11], [0.15, 2.05, 42.97], [4.13, 6.95, 42.78], [0.56, 13.36, 42.63], [3.16, 12.07, 42.45], [4.09, 3.88, 42.11], [1.52, 3.99, 41.93], [2.79, 14.3, 41.79], [0.08, 11.44, 41.57], [2.84, 8.65, 41.34], [0.13, 5.8, 41.12], [1.4, 0.99, 40.99], [4.18, 1.1, 40.79], [5.1, 8.03, 40.45], [2.36, 6.73, 40.29], [4.14, 13.15, 40.13], [2.76, 2.93, 39.94], [1.4, 9.97, 39.8], [0.18, 1.07, 39.89], [1.38, 12.9, 39.86], [4.15, 10.22, 39.72], [0.03, 9.19, 39.38], [4.05, 5.02, 39.25], [0.03, 13.43, 39.13], [2.71, 5.88, 38.96], [0.43, 2.44, 39.09], [1.45, 4.87, 38.87], [0.19, 15.0, 38.79], [2.78, 11.6, 38.28], [0.02, 8.7, 37.84], [5.05, 12.64, 37.77], [3.19, 2.8, 37.67], [2.86, 6.76, 37.6], [0.11, 3.85, 37.16], [2.7, 0.45, 36.65], [1.44, 10.57, 36.57], [2.46, 13.01, 36.34], [0.18, 9.57, 36.48], [2.86, 2.02, 36.31], [4.19, 10.43, 36.19], [2.86, 6.26, 36.05], [4.09, 5.23, 35.72], [1.52, 2.56, 35.58], [2.71, 14.38, 35.55], [1.49, 5.48, 35.64], [0.13, 12.52, 35.5], [4.1, 2.3, 35.31], [0.53, 8.72, 35.16], [3.13, 7.42, 34.98], [4.06, 14.35, 34.64], [1.49, 14.46, 34.46], [2.76, 9.65, 34.32], [0.06, 6.8, 34.1], [2.81, 4.01, 33.87], [0.1, 1.15, 33.65], [1.37, 11.46, 33.52], [4.15, 11.58, 33.32], [5.08, 3.38, 32.98], [2.33, 2.08, 32.82], [4.11, 8.5, 32.66], [2.73, 13.41, 32.47], [1.37, 5.33, 32.33], [0.14, 11.55, 32.44], [1.29, 8.2, 32.27], [4.14, 5.6, 32.29], [0.0, 4.55, 31.92], [3.99, 0.41, 31.78], [5.29, 8.8, 31.57], [2.64, 1.29, 31.46], [0.31, 13.0, 31.82], [1.44, 0.22, 31.53], [0.16, 10.41, 31.32], [2.77, 6.86, 30.73], [5.22, 3.98, 30.42], [4.83, 8.15, 30.17], [3.08, 13.24, 30.1], [2.73, 2.08, 30.04], [5.29, 14.43, 29.94], [3.06, 10.98, 28.85], [1.3, 5.85, 29.23], [2.07, 8.5, 29.05], [0.05, 4.82, 29.03], [2.52, 12.59, 28.75], [4.15, 5.83, 28.74], [2.66, 1.35, 28.53], [4.01, 0.5, 28.42], [0.92, 12.6, 28.7], [2.6, 9.61, 28.06], [1.28, 0.54, 28.54], [0.22, 7.52, 27.93], [3.18, 13.05, 27.34], [0.33, 3.85, 27.79], [2.66, 2.21, 27.15], [3.9, 9.16, 27.18], [1.49, 10.0, 26.95], [5.34, 1.85, 27.04], [4.96, 11.38, 27.31]], "relaxed_positions_A": [[1.68, 3.75, 7.34], [3.67, 15.09, 7.34], [2.67, 1.84, 8.29], [2.68, 5.62, 8.29], [5.14, 7.52, 8.43], [0.21, 3.74, 8.43], [0.04, 1.84, 8.31], [5.31, 5.63, 8.31], [3.91, 3.7, 9.44], [1.44, 7.48, 9.45], [4.16, 0.0, 9.94], [1.19, 3.78, 9.94], [5.34, 5.63, 11.04], [0.01, 1.85, 11.04], [2.68, 3.74, 11.02], [2.67, 7.52, 11.02], [2.75, 5.63, 11.02], [2.6, 1.85, 11.02], [1.22, 7.45, 12.24], [4.13, 3.67, 12.24], [1.47, 3.82, 12.51], [3.88, 0.04, 12.51], [2.67, 1.86, 13.7], [2.67, 5.64, 13.7], [5.35, 7.53, 13.7], [5.35, 3.75, 13.7], [0.15, 1.86, 13.7], [5.2, 5.64, 13.7], [3.94, 3.65, 14.96], [1.41, 7.43, 14.96], [4.09, 0.08, 15.11], [1.26, 3.86, 15.11], [5.35, 5.65, 16.37], [5.35, 1.87, 16.37], [2.67, 3.76, 16.37], [2.67, 7.54, 16.37], [2.83, 5.65, 16.37], [2.52, 1.87, 16.37], [1.26, 7.43, 17.63], [4.09, 3.65, 17.63], [1.41, 3.87, 17.78], [3.94, 0.09, 17.78], [2.67, 1.88, 19.04], [2.67, 5.65, 19.04], [5.35, 7.54, 19.04], [5.35, 3.76, 19.04], [0.15, 1.88, 19.04], [5.2, 5.65, 19.04], [3.86, 3.69, 20.21], [1.46, 7.47, 20.25], [4.14, 0.07, 20.55], [1.21, 3.83, 20.53], [5.34, 5.67, 21.68], [0.02, 1.89, 21.68], [2.69, 3.76, 21.73], [2.66, 7.56, 21.76], [2.75, 5.66, 21.75], [2.61, 1.87, 21.74], [1.18, 7.5, 22.83], [4.21, 3.72, 22.74], [1.49, 3.79, 23.35], [3.82, 15.1, 23.49], [2.64, 1.94, 24.6], [2.63, 5.66, 24.54], [0.14, 15.06, 24.28], [5.15, 3.83, 24.23], [5.33, 1.93, 24.47], [5.3, 5.67, 24.32], [3.76, 3.84, 25.35], [1.38, 7.44, 25.59], [1.68, 11.31, 7.34], [3.67, 7.53, 7.34], [2.67, 9.4, 8.29], [2.68, 13.18, 8.29], [5.14, 15.08, 8.43], [0.21, 11.3, 8.43], [0.04, 9.4, 8.31], [5.31, 13.18, 8.31], [3.91, 11.26, 9.44], [1.44, 15.04, 9.45], [4.16, 7.56, 9.94], [1.19, 11.34, 9.94], [5.34, 13.19, 11.04], [0.01, 9.41, 11.04], [2.68, 11.3, 11.02], [2.67, 15.08, 11.02], [2.75, 13.19, 11.02], [2.6, 9.41, 11.02], [1.22, 15.01, 12.24], [4.13, 11.23, 12.24], [1.47, 11.38, 12.51], [3.88, 7.6, 12.51], [2.67, 9.42, 13.7], [2.67, 13.2, 13.7], [5.35, 15.09, 13.7], [5.35, 11.31, 13.7], [0.15, 9.42, 13.7], [5.2, 13.2, 13.7], [3.94, 11.21, 14.96], [1.41, 14.98, 14.96], [4.09, 7.64, 15.11], [1.26, 11.42, 15.11], [5.35, 13.21, 16.37], [5.35, 9.43, 16.37], [2.67, 11.32, 16.37], [2.67, 15.1, 16.37], [2.83, 13.21, 16.37], [2.52, 9.43, 16.37], [1.26, 14.99, 17.63], [4.09, 11.21, 17.63], [1.41, 11.43, 17.78], [3.94, 7.65, 17.78], [2.67, 9.43, 19.04], [2.67, 13.21, 19.04], [5.35, 15.1, 19.04], [5.35, 11.32, 19.04], [0.15, 9.43, 19.04], [5.2, 13.21, 19.04], [3.85, 11.25, 20.2], [1.47, 15.04, 20.24], [4.13, 7.61, 20.54], [1.2, 11.4, 20.53], [5.35, 13.24, 21.65], [0.02, 9.43, 21.67], [2.7, 11.34, 21.76], [2.65, 15.09, 21.75], [2.76, 13.24, 21.68], [2.61, 9.44, 21.73], [1.14, 15.08, 22.81], [4.28, 11.33, 22.68], [1.59, 11.4, 23.39], [3.81, 7.59, 23.42], [2.61, 9.41, 24.71], [2.65, 13.29, 24.86], [0.13, 7.55, 24.27], [5.25, 11.32, 24.13], [0.08, 9.45, 24.3], [0.04, 13.18, 24.5], [3.87, 11.3, 25.3], [1.4, 0.08, 25.53], [2.93, 3.91, 48.71], [3.11, 13.49, 48.55], [1.39, 5.56, 48.48], [4.1, 5.83, 48.19], [0.05, 13.03, 48.27], [2.72, 11.63, 47.67], [4.72, 2.81, 47.97], [2.76, 7.78, 47.36], [1.68, 14.75, 47.17], [0.18, 5.81, 47.42], [1.86, 2.82, 47.04], [4.3, 14.92, 47.08], [0.27, 13.99, 46.98], [4.09, 9.6, 46.62], [0.29, 3.07, 46.65], [2.85, 10.62, 46.43], [0.47, 7.23, 46.73], [1.59, 9.63, 46.33], [0.14, 4.65, 46.28], [2.94, 1.06, 45.66], [0.25, 13.36, 45.44], [5.2, 2.2, 45.38], [3.21, 7.39, 45.22], [2.96, 11.5, 45.06], [0.14, 8.61, 44.75], [2.72, 5.08, 44.16], [1.5, 0.13, 44.01], [2.59, 2.48, 43.75], [0.28, 14.18, 44.04], [2.9, 6.66, 43.82], [4.27, 15.05, 43.77], [2.9, 10.92, 43.56], [4.13, 9.89, 43.24], [1.56, 7.21, 43.1], [2.75, 3.92, 43.07], [1.53, 10.13, 43.16], [0.17, 2.06, 43.02], [4.14, 6.95, 42.82], [0.57, 13.37, 42.67], [3.17, 12.07, 42.5], [4.1, 3.89, 42.16], [1.53, 4.0, 41.97], [2.8, 14.31, 41.84], [0.1, 11.45, 41.61], [2.85, 8.66, 41.39], [0.14, 5.81, 41.17], [1.41, 1.0, 41.03], [4.19, 1.11, 40.84], [5.12, 8.04, 40.5], [2.37, 6.74, 40.33], [4.15, 13.16, 40.18], [2.77, 2.94, 39.99], [1.41, 9.98, 39.85], [0.19, 1.08, 39.93], [1.39, 12.9, 39.91], [4.16, 10.23, 39.77], [0.04, 9.2, 39.43], [4.07, 5.03, 39.29], [0.04, 13.44, 39.18], [2.72, 5.89, 39.01], [0.44, 2.45, 39.14], [1.47, 4.88, 38.92], [0.2, 15.01, 38.84], [2.79, 11.61, 38.33], [0.03, 8.71, 37.89], [5.07, 12.65, 37.82], [3.21, 2.81, 37.72], [2.87, 6.77, 37.64], [0.12, 3.86, 37.2], [2.71, 0.46, 36.69], [1.45, 10.58, 36.62], [2.48, 13.02, 36.39], [0.2, 9.58, 36.52], [2.88, 2.03, 36.36], [4.2, 10.44, 36.23], [2.87, 6.27, 36.1], [4.1, 5.24, 35.77], [1.53, 2.57, 35.63], [2.72, 14.39, 35.6], [1.5, 5.49, 35.69], [0.14, 12.53, 35.55], [4.11, 2.31, 35.35], [0.54, 8.73, 35.2], [3.14, 7.43, 35.03], [4.07, 14.36, 34.69], [1.5, 14.47, 34.5], [2.77, 9.66, 34.37], [0.07, 6.81, 34.14], [2.82, 4.02, 33.92], [0.11, 1.16, 33.7], [1.38, 11.47, 33.56], [4.16, 11.59, 33.37], [5.09, 3.39, 33.03], [2.35, 2.09, 32.86], [4.12, 8.51, 32.71], [2.75, 13.42, 32.52], [1.38, 5.33, 32.38], [0.16, 11.56, 32.49], [1.3, 8.21, 32.29], [4.15, 5.6, 32.32], [0.02, 4.55, 31.97], [4.0, 0.42, 31.8], [5.3, 8.81, 31.62], [2.65, 1.3, 31.5], [0.33, 13.02, 31.85], [1.45, 0.23, 31.56], [0.17, 10.42, 31.35], [2.77, 6.88, 30.81], [5.28, 3.96, 30.47], [4.83, 8.17, 30.21], [3.08, 13.26, 30.1], [2.71, 2.11, 30.07], [5.3, 14.44, 30.0], [3.06, 10.99, 28.85], [1.32, 5.85, 29.26], [2.07, 8.51, 29.05], [0.09, 4.81, 29.08], [2.52, 12.6, 28.76], [4.18, 5.81, 28.8], [2.66, 1.38, 28.57], [4.02, 0.53, 28.47], [0.92, 12.61, 28.71], [2.6, 9.61, 28.06], [1.3, 0.54, 28.55], [0.19, 7.53, 28.02], [3.16, 13.05, 27.33], [0.35, 3.85, 27.83], [2.67, 2.2, 27.16], [3.89, 9.15, 27.17], [1.48, 10.03, 26.94], [5.34, 1.86, 27.08], [4.95, 11.38, 27.33]], "largest_force_eV_per_A": 0.044}, "notes_on_the_results": {"warnings": ["LaAlO₃'s bare levels, and so the dipole, are those of its partly filled plane, and may be far from a real surface's. So may the line-up, where the crystals hardly bond.", "Alone, the slab of La₂Si₂O₇ has states deep in its gap, as a face that isn't fully reconstructed does. Its bare levels, the dipole and the work may therefore be far from a real surface's, and so may the line-up where the crystals hardly bond.", "The joined cell has rearranged, moving an atom of La in La₂Si₂O₇ by 1.2 Å, and another search could end elsewhere."]}, "run_times": ["structure search with the learned potential PET-MAD and D3 (272 atoms): 1,833 s on 16 vCPUs (AMD EPYC).", "r²SCAN+rVV10 potentials and edges of a bulk crystal in our DFT code, 2 runs (10 to 44 atoms): 9 to 11 s each on 16 vCPUs (AMD EPYC, Intel Xeon).", "HSE06 band edges of a bulk crystal in our DFT code (10 atoms): 6 s on 16 vCPUs (AMD EPYC).", "HSE06 band edges of a bulk crystal in our DFT code (44 atoms): 19 s on 60 vCPUs (AMD EPYC).", "r²SCAN+rVV10 relaxation of a slab in our DFT code, 7 runs (132 to 272 atoms): 136 to 1,900 s each on 16 vCPUs (AMD EPYC, Intel Xeon).", "r²SCAN+rVV10 single point of a slab in our DFT code, 7 runs (132 to 272 atoms): 50 to 890 s each on 16 vCPUs (AMD EPYC, Intel Xeon)."]}